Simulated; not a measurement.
{"property": "ideal tensile strength", "host": "W", "host_structure": "bcc", "load": "tension along [1 0 0]", "guest": "Zr on 1 of 16 W sites", "cell": "W15Zr", "series": ["The ideal strength of bcc W in tension along [1 0 0], with a guest on 1 of 16 W sites", "The ideal strength of bcc W in tension along [1 0 0], by its share of Zr on W sites"], "definition": "The crystal is stretched along [1 0 0], which is z, with its atoms and the other five stresses relaxed. The x axis is along [0 1 0]. The guests form an ordered, neutral superlattice, whether or not so much would dissolve. Its planes of guests can set the peak, so a random solution's strength may be quite different. The ideal strength is the first peak of the true stress against the engineering strain, along a path that keeps the cell's periodicity and the symmetry that the load leaves. It is an upper bound for a crystal with no defects, and real ones usually fail far below it.", "method": "r²SCAN, PBEsol and RPBE each relaxed the crystal and followed its own path, in VASP 6.6.1 (a patched build), in a cell of 16 atoms with 432 k-points and Methfessel–Paxton smearing of 0.2 eV. All values are from plane waves to 600 eV and the PAW datasets W_sv_GW and Zr_sv_GW. Stresses were corrected for the basis's Pulay stress. An optimiser of ours relaxed whatever the load's symmetry leaves free, until what was left should change the stress by about 1% or 0.02 GPa, though a point, even the peak, can be some 6% high where the crystal is about to give way. The highest point was then nudged, within that symmetry, and relaxed again more tightly. A fall of under 2% or 0.12 GPa isn't counted as a peak. The peak is the highest calculated point, so its strain can be off by half a step, and its stress can be about 2% low. The runs had no spin, and at the highest stress a start from parallel moments found no lower state. With no load, the cell was also relaxed from a shake, which found nothing over 0.015 eV lower. The pure host's path, on its own usual k-mesh, was tested near its highest stress, and further back if it was unstable there. The test took the phonons by finite displacements (Phonopy), at the 32 wavevectors of a supercell of 32 atoms with 216 k-points, and long waves in every direction from the elastic constants under that stress. It misses instabilities at other wavevectors, and any that has healed by that strain. Wavevectors are in the conventional cell's reciprocal vectors. There is no spin–orbit coupling, zero-point motion or temperature.", "known_errors": "Values of this sort haven't been checked against measurements. In a sample of cases, a finer k-mesh with less smearing moved most peaks by under 1%, but several metals' by up to 7%. Where a curve pauses, the mesh can also decide whether that pause counts as the first peak, and so change the value severalfold. Single points in a second code, our DFT code, on the same structures gave most peak stresses within 2%, and all over 1 GPa within 6%. A metal's first slope is less certain than its peak. In tests of a metal with a guest, the finer mesh moved changes from the pure host of under 20% by up to 2 percentage points, so a smaller change means little.", "peak_stress_GPa": {"r2SCAN": 30.9, "PBEsol": 28.9, "RPBE": 26.4}, "strain_at_the_peak_percent": {"r2SCAN": 15.0, "PBEsol": 15.0, "RPBE": 15.0}, "how_the_path_ends": {"r2SCAN, PBEsol and RPBE": "The stress passes through a smooth peak."}, "earlier_instability": "Whether a distortion that the path forbids sets in earlier wasn't tested. In r²SCAN, in the pure host, no tested phonon or long wave is clearly unstable at a strain of 12.5%, where the stress is 96% of its highest.", "pure_host_peak_stress_on_the_same_k_points_GPa": {"r2SCAN": 32.3, "PBEsol": 29.8, "RPBE": 27.4}, "agreement_on_the_change": "The methods agree on the sign. They span 1.4 percentage points, or 38% of their mean size.", "unstrained_crystal": {"space_group": "Pm-3m (221)", "conventional_cell_to_which_the_indices_refer_as_a_mean_over_the_supercell": {"r2SCAN": {"a_ang": 3.183}, "PBEsol": {"a_ang": 3.169}, "RPBE": {"a_ang": 3.212}}, "volume_that_the_guest_adds_good_to_about_1_r2SCAN_ang3": 4.0, "structure_r2SCAN": {"cell_ang": [[0.0, 6.367, 0.0], [6.367, 0.0, 0.0], [0.0, 0.0, -6.367]], "atoms_ang": ["W 1.609 4.758 -4.758", "W 4.758 1.609 -4.758", "W 0.000 0.000 -3.183", "W 1.609 1.609 -1.609", "W 3.183 0.000 0.000", "W 0.000 3.183 0.000", "W 1.609 1.609 -4.758", "W 3.183 3.183 -3.183", "W 4.758 1.609 -1.609", "W 1.609 4.758 -1.609", "W 3.183 3.183 0.000", "W 4.758 4.758 -4.758", "W 0.000 3.183 -3.183", "W 3.183 0.000 -3.183", "W 4.758 4.758 -1.609", "Zr 0.000 0.000 0.000"]}}, "path_r2SCAN": {"columns": ["strain_percent", "stress_GPa", "energy_meV_per_atom", "volume_change_percent", "strain_along_x_percent", "strain_along_y_percent", "the_W–W_bond_that_stretches_most_ang"], "rows": ["0.0 | 0.0 | 0.0 | 0.0 | 0.0 | 0.0 | 3.218", "1.0 | 4.22 | 2.1 | 0.5 | -0.3 | -0.3 | 3.253", "2.5 | 9.96 | 12.8 | 1.2 | -0.6 | -0.6 | 3.305", "5.0 | 17.7 | 47.5 | 2.3 | -1.3 | -1.3 | 3.394", "7.5 | 23.4 | 97.7 | 3.3 | -2.0 | -2.0 | 3.484", "10.0 | 27.4 | 159.0 | 4.1 | -2.7 | -2.7 | 3.579", "12.5 | 30.1 | 227.0 | 4.9 | -3.4 | -3.4 | 3.683", "15.0 | 30.9 | 298.1 | 5.5 | -4.2 | -4.2 | 3.806", "17.5 | 30.6 | 368.7 | 5.9 | -5.1 | -5.1 | 3.931", "20.0 | 28.8 | 436.1 | 6.1 | -5.9 | -5.9 | 4.064"]}, "path_PBEsol_strain_percent_and_stress_GPa": "0.0 0.0; 1.0 4.18; 2.5 9.92; 5.0 17.4; 7.5 23.0; 10.0 26.5; 12.5 28.4; 15.0 28.9; 17.5 28.7; 20.0 26.2", "path_RPBE_strain_percent_and_stress_GPa": "0.0 0.0; 1.0 3.75; 2.5 8.86; 5.0 15.8; 7.5 20.7; 10.0 24.0; 12.5 26.0; 15.0 26.4; 17.5 25.9", "at_the_highest_stress_r2SCAN": {"space_group": "P4/mmm (123)", "stresses_xx_yy_zz_yz_xz_xy_GPa_tension_positive": [0.0, 0.0, 30.9, 0.0, 0.0, 0.0], "bonds_in_the_cell_with_their_lengths_unstrained_and_here_ang": ["4 W–W: 3.22 to 3.81", "2 W–Zr: 3.18 to 3.66", "6 W–W: 3.18 to 3.66", "4 W–W: 3.15 to 3.52", "8 W–W: 2.75 to 2.86", "16 W–W: 2.77 to 2.88", "8 W–Zr: 2.79 to 2.89", "4 more sets", "4 W–Zr: 3.18 to 3.05", "8 W–W: 3.15 to 3.02", "8 W–W: 3.22 to 3.08"], "structure": {"cell_ang": [[0.0, 6.097, 0.0], [6.097, 0.0, 0.0], [0.0, 0.0, -7.322]], "atoms_ang": ["W 1.539 4.558 -5.419", "W 4.558 1.539 -5.419", "W 0.000 0.000 -3.661", "W 1.539 1.539 -1.903", "W 3.049 0.000 0.000", "W 0.000 3.049 0.000", "W 1.539 1.539 -5.419", "W 3.049 3.049 -3.661", "W 4.558 1.539 -1.903", "W 1.539 4.558 -1.903", "W 3.049 3.049 0.000", "W 4.558 4.558 -5.419", "W 0.000 3.049 -3.661", "W 3.049 0.000 -3.661", "W 4.558 4.558 -1.903", "Zr 0.000 0.000 0.000"]}}, "run_times": ["r²SCAN relaxation of the crystal, in VASP, 2 runs (1 atoms): 32 to 237 s each on 16 vCPUs (AMD EPYC).", "r²SCAN relaxations of the crystal with its guest, in VASP (16 atoms): 1,090 s on 32 vCPUs (AMD EPYC).", "r²SCAN relaxations along the path, in VASP, 3 runs (16 atoms): 1,286 to 1,491 s each on 32 vCPUs (AMD EPYC, Intel Xeon).", "r²SCAN relaxations along the path, in VASP, 2 runs (1 atoms): 268 to 558 s each on 16 vCPUs (AMD EPYC, Intel Xeon).", "r²SCAN phonons and stiffness of the unstrained crystal, in VASP (32 atoms): 3,227 s on 32 vCPUs (AMD EPYC).", "r²SCAN phonons and stiffness of the strained crystal, in VASP (32 atoms): 3,021 s on 32 vCPUs (AMD EPYC).", "r²SCAN single point at the peak, and a trial of moments, in VASP (16 atoms): 660 s on 32 vCPUs (Intel Xeon).", "PBEsol relaxation of the crystal, in VASP (16 atoms): 292 s on 32 vCPUs (AMD EPYC).", "PBEsol relaxations along the path, in VASP, 2 runs (16 atoms): 854 to 1,447 s each on 32 vCPUs (AMD EPYC).", "PBEsol relaxation of the crystal, in VASP (1 atoms): 34 s on 16 vCPUs (Intel Xeon).", "PBEsol relaxations along the path, in VASP (1 atoms): 265 s on 16 vCPUs (AMD EPYC).", "RPBE relaxation of the crystal, in VASP (16 atoms): 376 s on 32 vCPUs (AMD EPYC).", "RPBE relaxations along the path, in VASP, 2 runs (16 atoms): 898 to 1,222 s each on 32 vCPUs (AMD EPYC).", "RPBE relaxation of the crystal, in VASP (1 atoms): 74 s on 16 vCPUs (AMD EPYC).", "RPBE relaxations along the path, in VASP (1 atoms): 141 s on 16 vCPUs (Intel Xeon)."]}